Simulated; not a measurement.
{"series": "Clusters of 4 atoms on TiN(111), with a full layer of NH in the places of the next N", "what_changes": "the metal", "about": "These values are gathered from the members' own records, and the series may have further members that aren't given here. A pair of members is compared in the methods that have both. The methods disagree on it if two put it in opposite orders, each by more than any stated margin, and it's otherwise too close to tell if one is within that margin. Signs are counted likewise. A percentage is null where the mean size is within the margin. Agreement between methods doesn't show that they're right.", "quantities": [{"quantity": "heaped less flat, for the whole cluster (positive if flat is lower), in eV", "methods_and_checks": ["Slab DFT in our DFT code, on the lowest flat and heaped clusters that a search with learned potentials and DFT found. Each semilocal method relaxed those, and any hybrid's or VASP's values are single points. A positive binding is a gain. One that breaks or much stretches a bond of the slab counts as reacted, and is used only where no other was found, or where most clusters react. A cluster is heaped if an atom sits on top of others, or stands over 1.2 Å above one and clearly further from the slab, so an upright one counts. Any other is called flat, and can be tilted, puckered or even three-dimensional. Either may be a saddle. This method missed our own marks against measurements. In r²SCAN+rVV10, dimers' binding on metals had a median error of 47% (0.09 eV; always guessing the measured median gives 34%), too strong in 6 of 14, with the right sign in 10 of 11 changes over 0.1 eV. Lone atoms' binding, nearly all on metals, had a median error of 26% (0.53 eV; always guessing the measured median gives 15%), too strong in 21 of 26, with the right sign in 48 of 62 changes over 0.1 eV. Whether the flat cluster of six is the lower gave the observed wetting in 50 of 59 pairs, and wrongly said 'wets' in 9 and 'does not wet' in 0, while guessing that metals alone are wetted gets 50. No nitride, silica or passivated face was among these. The search can miss a form's lowest cluster, and the slab, its mesh or a sheet's cell can be too small. A search of twice the effort from another seed, on 25 random pairs whose surface mostly stays intact, ended over 0.1 eV lower for 8 of 129 structures and as much higher for 1 (by at most 1.2 eV, or 11% of that one's binding against free atoms). It found 6 forms that the first hadn't, and missed 3. With a denser mesh (and a metal one layer thicker) or a wider sheet, the binding per atom of 12 clusters of four against free atoms moved by at most 0.09 eV (2%). Heaped less flat moved by at most 0.11 eV (10% of its mean size), but for one case whose new search missed the lowest heap, by 2.0 eV."], "members": [{"member": "Ag", "note": "Its own record lists doubts.", "r²SCAN+rVV10": -0.25, "RPBE": -0.06, "PBEsol": -0.37}, {"member": "Al", "note": "A reacted structure lies 1.7 eV lower in r²SCAN+rVV10. Its own record lists doubts.", "r²SCAN+rVV10": -0.63, "RPBE": -0.75, "PBEsol": -0.25}, {"member": "Au", "note": "Its own record lists doubts.", "r²SCAN+rVV10": -0.11, "PBEsol": -0.21}, {"member": "Co", "note": "A reacted structure lies 0.6 eV lower in r²SCAN+rVV10. Its own record lists doubts.", "r²SCAN+rVV10": 0.61, "RPBE": 0.55}, {"member": "Cu", "note": "A reacted structure lies 1.0 eV lower in r²SCAN+rVV10. Its own record lists doubts.", "r²SCAN+rVV10": -1.43, "RPBE": -1.96, "PBEsol": -0.84}, {"member": "Fe", "note": "A reacted structure lies 1.3 eV lower in r²SCAN+rVV10. Its own record lists doubts.", "r²SCAN+rVV10": -0.6}, {"member": "In", "r²SCAN+rVV10": -0.12, "RPBE": -0.44, "PBEsol": -0.22}, {"member": "Mg", "note": "Its own record lists doubts.", "r²SCAN+rVV10": 0.48, "RPBE": 0.11, "PBEsol": 0.55}, {"member": "Mn", "note": "A reacted structure lies 1.3 eV lower in r²SCAN+rVV10. Its own record lists doubts.", "r²SCAN+rVV10": -0.02, "RPBE": -0.61, "PBEsol": 0.3}, {"member": "Mo", "note": "Its flat form's atoms differ in height by 1.2 Å, so that form isn't a level layer. A reacted structure lies 3.9 eV lower in r²SCAN+rVV10. Its own record lists doubts.", "r²SCAN+rVV10": -3.09, "RPBE": -3.08, "PBEsol": -3.64}, {"member": "Ni", "note": "A reacted structure lies 0.5 eV lower in r²SCAN+rVV10. Its own record lists doubts.", "r²SCAN+rVV10": 0.59, "RPBE": 0.53}, {"member": "Pt", "note": "A reacted structure lies 1.3 eV lower in r²SCAN+rVV10. Its own record lists doubts.", "r²SCAN+rVV10": -1.06, "RPBE": 0.19, "PBEsol": -1.8}, {"member": "Ru", "note": "Its flat form's atoms differ in height by 0.9 Å, so that form isn't a level layer. A reacted structure lies 4.0 eV lower in r²SCAN+rVV10. In RPBE a structure is from another search. Its own record lists doubts.", "r²SCAN+rVV10": -2.19, "RPBE": -2.57, "PBEsol": -1.76}, {"member": "Sb", "note": "In RPBE a structure is from another search. Its own record lists doubts.", "r²SCAN+rVV10": -1.14, "RPBE": -1.45, "PBEsol": -1.33}, {"member": "W", "note": "A reacted structure lies 5.2 eV lower in r²SCAN+rVV10. Its own record lists doubts.", "r²SCAN+rVV10": -4.09, "RPBE": -4.01, "PBEsol": -4.98}, {"member": "Zn", "note": "Its own record lists doubts.", "r²SCAN+rVV10": -0.71, "PBEsol": -0.77}], "agreement": {"margin": 0.05, "RPBE against r²SCAN+rVV10": {"on_each_member's_sign": {"agree": 11, "disagree": 1, "too_close_to_tell": 1}, "on_each_pair's_order": {"agree": 69, "disagree": 8, "too_close_to_tell": 1}, "mean_difference": -0.0931, "mean_absolute_difference_as_percent_of_the_mean_size": 27.2, "mean_absolute_difference_in_changes_between_members_as_percent_of_their_mean_size": 28.6}, "PBEsol against r²SCAN+rVV10": {"on_each_member's_sign": {"agree": 12, "disagree": 0, "too_close_to_tell": 1}, "on_each_pair's_order": {"agree": 70, "disagree": 4, "too_close_to_tell": 4}, "mean_difference": -0.0738, "mean_absolute_difference_as_percent_of_the_mean_size": 29.6, "mean_absolute_difference_in_changes_between_members_as_percent_of_their_mean_size": 35.6}}}, {"quantity": "binding per atom, against lone adatoms, in eV", "methods_and_checks": ["Slab DFT in our DFT code, on the lowest flat and heaped clusters that a search with learned potentials and DFT found. Each semilocal method relaxed those, and any hybrid's or VASP's values are single points. A positive binding is a gain. One that breaks or much stretches a bond of the slab counts as reacted, and is used only where no other was found, or where most clusters react. A cluster is heaped if an atom sits on top of others, or stands over 1.2 Å above one and clearly further from the slab, so an upright one counts. Any other is called flat, and can be tilted, puckered or even three-dimensional. Either may be a saddle. This method missed our own marks against measurements. In r²SCAN+rVV10, dimers' binding on metals had a median error of 47% (0.09 eV; always guessing the measured median gives 34%), too strong in 6 of 14, with the right sign in 10 of 11 changes over 0.1 eV. Lone atoms' binding, nearly all on metals, had a median error of 26% (0.53 eV; always guessing the measured median gives 15%), too strong in 21 of 26, with the right sign in 48 of 62 changes over 0.1 eV. Whether the flat cluster of six is the lower gave the observed wetting in 50 of 59 pairs, and wrongly said 'wets' in 9 and 'does not wet' in 0, while guessing that metals alone are wetted gets 50. No nitride, silica or passivated face was among these. The search can miss a form's lowest cluster, and the slab, its mesh or a sheet's cell can be too small. A search of twice the effort from another seed, on 25 random pairs whose surface mostly stays intact, ended over 0.1 eV lower for 8 of 129 structures and as much higher for 1 (by at most 1.2 eV, or 11% of that one's binding against free atoms). It found 6 forms that the first hadn't, and missed 3. With a denser mesh (and a metal one layer thicker) or a wider sheet, the binding per atom of 12 clusters of four against free atoms moved by at most 0.09 eV (2%). Heaped less flat moved by at most 0.11 eV (10% of its mean size), but for one case whose new search missed the lowest heap, by 2.0 eV."], "members": [{"member": "Ag", "note": "Its own record lists doubts.", "r²SCAN+rVV10": 0.98, "RPBE": 0.71, "PBEsol": 0.92}, {"member": "Al", "note": "A reacted structure lies 1.7 eV lower in r²SCAN+rVV10. Its own record lists doubts.", "r²SCAN+rVV10": -0.2, "RPBE": -0.11, "PBEsol": -0.26}, {"member": "Au", "note": "Its own record lists doubts.", "r²SCAN+rVV10": 0.59, "RPBE": 0.43, "PBEsol": 0.57}, {"member": "Co", "note": "A reacted structure lies 0.6 eV lower in r²SCAN+rVV10. Its own record lists doubts.", "r²SCAN+rVV10": 0.2, "RPBE": 0.44}, {"member": "Cu", "note": "A reacted structure lies 1.0 eV lower in r²SCAN+rVV10. Its own record lists doubts.", "r²SCAN+rVV10": 0.33, "RPBE": 0.45, "PBEsol": 0.14}, {"member": "Fe", "note": "A reacted structure lies 1.3 eV lower in r²SCAN+rVV10. Its own record lists doubts.", "r²SCAN+rVV10": 0.19, "RPBE": 0.26}, {"member": "In", "r²SCAN+rVV10": -0.24, "RPBE": -0.21, "PBEsol": -0.21}, {"member": "Ir", "note": "A reacted structure lies 3.4 eV lower in r²SCAN+rVV10. Its own record lists doubts.", "r²SCAN+rVV10": 1.17, "RPBE": 1.17, "PBEsol": 0.64}, {"member": "Mg", "note": "Its own record lists doubts.", "r²SCAN+rVV10": -0.02, "RPBE": 0.0, "PBEsol": 0.01}, {"member": "Mn", "note": "A reacted structure lies 1.3 eV lower in r²SCAN+rVV10. Its own record lists doubts.", "r²SCAN+rVV10": 0.03, "RPBE": 0.19, "PBEsol": 0.24}, {"member": "Mo", "note": "Its flat form's atoms differ in height by 1.2 Å, so that form isn't a level layer. A reacted structure lies 3.9 eV lower in r²SCAN+rVV10. Its own record lists doubts.", "r²SCAN+rVV10": 0.89, "RPBE": 0.88, "PBEsol": 0.77}, {"member": "Nb", "note": "A reacted structure lies 5.7 eV lower in r²SCAN+rVV10. Its own record lists doubts.", "r²SCAN+rVV10": 0.49, "RPBE": 0.38, "PBEsol": 0.27}, {"member": "Ni", "note": "A reacted structure lies 0.5 eV lower in r²SCAN+rVV10. Its own record lists doubts.", "r²SCAN+rVV10": 0.26, "RPBE": 0.27}, {"member": "Pd", "note": "Its own record lists doubts.", "r²SCAN+rVV10": 0.92, "RPBE": 1.03, "PBEsol": 0.89}, {"member": "Pt", "note": "A reacted structure lies 1.3 eV lower in r²SCAN+rVV10. Its own record lists doubts.", "r²SCAN+rVV10": 1.43, "RPBE": 1.29, "PBEsol": 1.45}, {"member": "Ru", "note": "Its flat form's atoms differ in height by 0.9 Å, so that form isn't a level layer. A reacted structure lies 4.0 eV lower in r²SCAN+rVV10. In RPBE a structure is from another search. Its own record lists doubts.", "r²SCAN+rVV10": 0.62, "RPBE": 0.67, "PBEsol": 0.29}, {"member": "Sb", "note": "In RPBE a structure is from another search. Its own record lists doubts.", "r²SCAN+rVV10": 1.88, "RPBE": 1.99, "PBEsol": 1.53}, {"member": "Sn", "note": "Its own record lists doubts.", "r²SCAN+rVV10": 0.12, "RPBE": 0.43, "PBEsol": -0.12}, {"member": "W", "note": "A reacted structure lies 5.2 eV lower in r²SCAN+rVV10. Its own record lists doubts.", "r²SCAN+rVV10": 1.17, "RPBE": 1.12, "PBEsol": 1.0}, {"member": "Zn", "note": "Its own record lists doubts.", "r²SCAN+rVV10": 0.38, "RPBE": 0.12, "PBEsol": 0.42}], "agreement": {"margin": 0.04, "RPBE against r²SCAN+rVV10": {"on_each_member's_sign": {"agree": 18, "disagree": 0, "too_close_to_tell": 2}, "on_each_pair's_order": {"agree": 163, "disagree": 14, "too_close_to_tell": 13}, "mean_difference": 0.016, "mean_absolute_difference_as_percent_of_the_mean_size": 19.2, "mean_absolute_difference_in_changes_between_members_as_percent_of_their_mean_size": 26.4}, "PBEsol against r²SCAN+rVV10": {"on_each_member's_sign": {"agree": 14, "disagree": 1, "too_close_to_tell": 2}, "on_each_pair's_order": {"agree": 121, "disagree": 8, "too_close_to_tell": 7}, "mean_difference": -0.117, "mean_absolute_difference_as_percent_of_the_mean_size": 23.1, "mean_absolute_difference_in_changes_between_members_as_percent_of_their_mean_size": 29.4}}}, {"quantity": "energy per atom over the bulk metal, in eV", "methods_and_checks": ["Slab DFT in our DFT code, on the lowest flat and heaped clusters that a search with learned potentials and DFT found. Each semilocal method relaxed those, and any hybrid's or VASP's values are single points. A positive binding is a gain. One that breaks or much stretches a bond of the slab counts as reacted, and is used only where no other was found, or where most clusters react. A cluster is heaped if an atom sits on top of others, or stands over 1.2 Å above one and clearly further from the slab, so an upright one counts. Any other is called flat, and can be tilted, puckered or even three-dimensional. Either may be a saddle. This method missed our own marks against measurements. In r²SCAN+rVV10, dimers' binding on metals had a median error of 47% (0.09 eV; always guessing the measured median gives 34%), too strong in 6 of 14, with the right sign in 10 of 11 changes over 0.1 eV. Lone atoms' binding, nearly all on metals, had a median error of 26% (0.53 eV; always guessing the measured median gives 15%), too strong in 21 of 26, with the right sign in 48 of 62 changes over 0.1 eV. Whether the flat cluster of six is the lower gave the observed wetting in 50 of 59 pairs, and wrongly said 'wets' in 9 and 'does not wet' in 0, while guessing that metals alone are wetted gets 50. No nitride, silica or passivated face was among these. The search can miss a form's lowest cluster, and the slab, its mesh or a sheet's cell can be too small. A search of twice the effort from another seed, on 25 random pairs whose surface mostly stays intact, ended over 0.1 eV lower for 8 of 129 structures and as much higher for 1 (by at most 1.2 eV, or 11% of that one's binding against free atoms). It found 6 forms that the first hadn't, and missed 3. With a denser mesh (and a metal one layer thicker) or a wider sheet, the binding per atom of 12 clusters of four against free atoms moved by at most 0.09 eV (2%). Heaped less flat moved by at most 0.11 eV (10% of its mean size), but for one case whose new search missed the lowest heap, by 2.0 eV."], "members": [{"member": "Ag", "note": "Its own record lists doubts.", "r²SCAN+rVV10": 1.52, "RPBE": 0.97, "PBEsol": 1.45}, {"member": "Al", "note": "A reacted structure lies 1.7 eV lower in r²SCAN+rVV10. Its own record lists doubts.", "r²SCAN+rVV10": 0.38, "RPBE": 0.44, "PBEsol": 0.3}, {"member": "Au", "note": "Its own record lists doubts.", "r²SCAN+rVV10": 1.52, "RPBE": 0.89, "PBEsol": 1.44}, {"member": "Co", "note": "A reacted structure lies 0.6 eV lower in r²SCAN+rVV10. Its own record lists doubts.", "r²SCAN+rVV10": 1.67, "RPBE": 1.52}, {"member": "Cu", "note": "A reacted structure lies 1.0 eV lower in r²SCAN+rVV10. Its own record lists doubts.", "r²SCAN+rVV10": 1.73, "RPBE": 1.56, "PBEsol": 1.57}, {"member": "Fe", "note": "A reacted structure lies 1.3 eV lower in r²SCAN+rVV10. Its own record lists doubts.", "r²SCAN+rVV10": 1.82, "RPBE": 1.7}, {"member": "Ir", "note": "A reacted structure lies 3.4 eV lower in r²SCAN+rVV10. Its own record lists doubts.", "r²SCAN+rVV10": 3.41, "RPBE": 3.0, "PBEsol": 3.3}, {"member": "Mg", "note": "Its own record lists doubts.", "r²SCAN+rVV10": 0.17, "RPBE": 0.45, "PBEsol": 0.1}, {"member": "Mo", "note": "Its flat form's atoms differ in height by 1.2 Å, so that form isn't a level layer. A reacted structure lies 3.9 eV lower in r²SCAN+rVV10. Its own record lists doubts.", "r²SCAN+rVV10": 2.52, "RPBE": 2.31, "PBEsol": 2.19}, {"member": "Nb", "note": "A reacted structure lies 5.7 eV lower in r²SCAN+rVV10. Its own record lists doubts.", "r²SCAN+rVV10": 1.87, "RPBE": 1.78, "PBEsol": 1.68}, {"member": "Ni", "note": "A reacted structure lies 0.5 eV lower in r²SCAN+rVV10. Its own record lists doubts.", "r²SCAN+rVV10": 1.62, "RPBE": 1.54}, {"member": "Pd", "note": "Its own record lists doubts.", "r²SCAN+rVV10": 2.02, "RPBE": 1.54, "PBEsol": 1.97}, {"member": "Pt", "note": "A reacted structure lies 1.3 eV lower in r²SCAN+rVV10. Its own record lists doubts.", "r²SCAN+rVV10": 2.47, "RPBE": 2.1, "PBEsol": 2.31}, {"member": "Ru", "note": "Its flat form's atoms differ in height by 0.9 Å, so that form isn't a level layer. A reacted structure lies 4.0 eV lower in r²SCAN+rVV10. In RPBE a structure is from another search. Its own record lists doubts.", "r²SCAN+rVV10": 3.12, "RPBE": 2.83, "PBEsol": 3.03}, {"member": "W", "note": "A reacted structure lies 5.2 eV lower in r²SCAN+rVV10. Its own record lists doubts.", "r²SCAN+rVV10": 3.07, "RPBE": 2.8, "PBEsol": 2.67}, {"member": "Zn", "note": "Its own record lists doubts.", "r²SCAN+rVV10": 1.09, "RPBE": 0.62, "PBEsol": 1.03}], "agreement": {"margin": 0.04, "RPBE against r²SCAN+rVV10": {"on_each_member's_sign": {"agree": 16, "disagree": 0}, "on_each_pair's_order": {"agree": 109, "disagree": 2, "too_close_to_tell": 9}, "mean_difference": -0.247, "mean_absolute_difference_as_percent_of_the_mean_size": 15.4, "mean_absolute_difference_in_changes_between_members_as_percent_of_their_mean_size": 26.5}, "PBEsol against r²SCAN+rVV10": {"on_each_member's_sign": {"agree": 13, "disagree": 0}, "on_each_pair's_order": {"agree": 76, "disagree": 1, "too_close_to_tell": 1}, "mean_difference": -0.142, "mean_absolute_difference_as_percent_of_the_mean_size": 7.4, "mean_absolute_difference_in_changes_between_members_as_percent_of_their_mean_size": 9.5}}}]}